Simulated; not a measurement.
{"series": "Adsorption of the compounds MCl5 on hydroxylated monoclinic HfO₂(-111), with 2.3 terminal OH, 2.3 bridging OH and 2.3 H₂O per nm²", "what_changes": "the central atom M", "about": "These values are gathered from the members' own records, and the series may have further members that aren't given here. A pair of members is compared in the methods that have both. The methods disagree on it if two put it in opposite orders, each by more than any stated margin, and it's otherwise too close to tell if one is within that margin. Signs are counted likewise. A percentage is null where the mean size is within the margin. Agreement between methods doesn't show that they're right.", "quantities": [{"quantity": "adsorption energy, in eV", "methods_and_checks": ["Plane-wave PAW DFT, with one adsorbate in a periodic slab's cell. A learned potential proposed the poses, r²SCAN+rVV10 relaxed the best, and the other functionals took its lowest structure, which they relaxed again on metals and left as it was elsewhere, so another form may be lower in them. Each value is for the lowest structure found in which the adsorbate stays whole, counted from the clean slab and the free adsorbate, and is negative for binding. A member that reacted in every start, or in effect in its lowest structure, is missing. Reactions weren't searched for and no barrier was calculated, so a member with no remark on a lower product may be only metastable too. Members can also differ in their cell, as each one's coverage shows, and unlike surfaces in their slab's thickness and in how fully they're ended."], "members": [{"member": "MoCl5", "note": "0.8 per nm²; Mo bonded to the surface's O at 1.74 Å, hydrogen-bonded, with 1 Mo–Cl bond much stretched, with 1 O–H bond of the slab opened; its class is unchecked against measurements; its own record has a doubt", "r²SCAN+rVV10": -3.18, "rev-vdW-DF2": -2.64, "RPBE-D3": -2.66, "HSE06-D3": -3.55, "ωB97M-V": -3.37}, {"member": "TaCl5", "note": "0.8 per nm²; Ta bonded to the surface's O at 1.86 Å, hydrogen-bonded, with 1 Hf–O and 1 O–H bonds of the slab opened; its class is unchecked against measurements", "r²SCAN+rVV10": -2.62, "rev-vdW-DF2": -2.18, "RPBE-D3": -2.05, "HSE06-D3": -2.91, "ωB97M-V": -2.78}, {"member": "WCl5", "note": "0.8 per nm²; W bonded to the surface's O at 1.76 Å, hydrogen-bonded, with 1 O–H bond of the slab opened; its class is unchecked against measurements", "r²SCAN+rVV10": -3.24, "rev-vdW-DF2": -2.7, "RPBE-D3": -2.71, "HSE06-D3": -3.59, "ωB97M-V": -3.41}], "agreement": {"margin": 0.05, "all methods": {"on_each_member's_sign": {"agree": 3, "disagree": 0}, "on_each_pair's_order": {"agree": 2, "disagree": 0, "too_close_to_tell": 1}}, "rev-vdW-DF2 against r²SCAN+rVV10": {"on_each_member's_sign": {"agree": 3, "disagree": 0}, "on_each_pair's_order": {"agree": 3, "disagree": 0}, "mean_difference": 0.507, "mean_absolute_difference_as_percent_of_the_mean_size": 16.8, "mean_absolute_difference_in_changes_between_members_as_percent_of_their_mean_size": 16.1}, "RPBE-D3 against r²SCAN+rVV10": {"on_each_member's_sign": {"agree": 3, "disagree": 0}, "on_each_pair's_order": {"agree": 2, "disagree": 0, "too_close_to_tell": 1}, "mean_difference": 0.54, "mean_absolute_difference_as_percent_of_the_mean_size": 17.9, "mean_absolute_difference_in_changes_between_members_as_percent_of_their_mean_size": 8.1}, "HSE06-D3 against r²SCAN+rVV10": {"on_each_member's_sign": {"agree": 3, "disagree": 0}, "on_each_pair's_order": {"agree": 2, "disagree": 0, "too_close_to_tell": 1}, "mean_difference": -0.337, "mean_absolute_difference_as_percent_of_the_mean_size": 11.2, "mean_absolute_difference_in_changes_between_members_as_percent_of_their_mean_size": 12.9}, "ωB97M-V against r²SCAN+rVV10": {"on_each_member's_sign": {"agree": 3, "disagree": 0}, "on_each_pair's_order": {"agree": 2, "disagree": 0, "too_close_to_tell": 1}, "mean_difference": -0.173, "mean_absolute_difference_as_percent_of_the_mean_size": 5.8, "mean_absolute_difference_in_changes_between_members_as_percent_of_their_mean_size": 4.8}}}]}